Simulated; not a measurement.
{"series": "Selective deposition: each precursor on a layer of Hthd [2,2,6,6-tetramethyl-3,5-heptanedione (enol)] on bare Mo(110)", "what_changes": "the precursor", "about": "These values are gathered from the members' own records, and the series may have further members that aren't given here. A pair of members is compared in the methods that have both. The methods disagree on it if two put it in opposite orders, each by more than any stated margin, and it's otherwise too close to tell if one is within that margin. Signs are counted likewise. A percentage is null where the mean size is within the margin. Agreement between methods doesn't show that they're right.", "quantities": [{"quantity": "the whole precursor's adsorption energy on the full layer, in eV", "methods_and_checks": ["Plane-wave PAW DFT on slabs in the DFT code. Learned potentials proposed the structures, r²SCAN+rVV10 converged them, and any other method is a single point on those. Energies have no zero-point terms. Each member has the fastest of its searched reactions, by transition-state theory at 250 °C and 10 Pa, so the sort can change along the series. A product can fall back until its by-product leaves, or until a further step uses it up, which is assumed to take a second. An H atom that splits off an arriving molecule on a metal is assumed not to return. The layer is one packing in a small periodic cell, on an ideal slab, and a missing molecule repeats in every cell. A real layer has a range of gaps, and boundaries and dirt, and can spread aside to make room. A co-reactant can also change it, as by hydrolysing a silane's remaining ligands. So these numbers don't say whether a real film grows. No barrier in a layer has been checked against a measurement. Forty cases on layers were searched again, from another seed and with twice the effort. In r²SCAN+rVV10, 76 bound states moved by 0.06 eV on average (5% of the binding), and three were lower by 0.2 to 0.9 eV. 126 reactions' tops moved by 0.15 eV (13% of their mean distance from the gas's level): 12 were lower by 0.2 to 1.3 eV, and 14 higher by 0.2 to 1.0. So the fastest rate at 250 °C moved over a hundredfold on 17 of 75 faces. Both searches share their potentials and their rules for sites, and can miss the same path. These are calculated steps on ideal slabs, and no forecast of whether or where a film grows, even where the methods agree. A rule that we built on such steps called 22 of 50 published cases of selective deposition rightly (44%), where always saying “no selectivity” gets 25."], "members": [{"member": "Mo(CO)₆ [hexacarbonylmolybdenum]", "note": "It binds more strongly beyond a barrier to its entry.", "r²SCAN+rVV10": -0.53, "rev-vdW-DF2": -0.34, "optB88-vdW": -0.59}, {"member": "MoCl₅ [molybdenum pentachloride]", "r²SCAN+rVV10": -6.24, "rev-vdW-DF2": -5.67, "optB88-vdW": -5.62}, {"member": "MoO₂Cl₂ [dichlorodioxomolybdenum]", "note": "No sound bound state of the whole precursor was found, but a pose reacted as DFT relaxed it."}], "agreement": {"margin": 0.1, "all methods": {"on_each_member's_sign": {"agree": 2, "disagree": 0}, "on_each_pair's_order": {"agree": 1, "disagree": 0}}, "rev-vdW-DF2 against r²SCAN+rVV10": {"on_each_member's_sign": {"agree": 2, "disagree": 0}, "on_each_pair's_order": {"agree": 1, "disagree": 0}, "mean_difference": 0.38, "mean_absolute_difference_as_percent_of_the_mean_size": 11.2, "mean_absolute_difference_in_changes_between_members_as_percent_of_their_mean_size": 6.7}, "optB88-vdW against r²SCAN+rVV10": {"on_each_member's_sign": {"agree": 2, "disagree": 0}, "on_each_pair's_order": {"agree": 1, "disagree": 0}, "mean_difference": 0.28, "mean_absolute_difference_as_percent_of_the_mean_size": 10.0, "mean_absolute_difference_in_changes_between_members_as_percent_of_their_mean_size": 11.9}}}, {"quantity": "the whole precursor's adsorption energy on the layer with one molecule missing, in eV", "methods_and_checks": ["Plane-wave PAW DFT on slabs in the DFT code. Learned potentials proposed the structures, r²SCAN+rVV10 converged them, and any other method is a single point on those. Energies have no zero-point terms. Each member has the fastest of its searched reactions, by transition-state theory at 250 °C and 10 Pa, so the sort can change along the series. A product can fall back until its by-product leaves, or until a further step uses it up, which is assumed to take a second. An H atom that splits off an arriving molecule on a metal is assumed not to return. The layer is one packing in a small periodic cell, on an ideal slab, and a missing molecule repeats in every cell. A real layer has a range of gaps, and boundaries and dirt, and can spread aside to make room. A co-reactant can also change it, as by hydrolysing a silane's remaining ligands. So these numbers don't say whether a real film grows. No barrier in a layer has been checked against a measurement. Forty cases on layers were searched again, from another seed and with twice the effort. In r²SCAN+rVV10, 76 bound states moved by 0.06 eV on average (5% of the binding), and three were lower by 0.2 to 0.9 eV. 126 reactions' tops moved by 0.15 eV (13% of their mean distance from the gas's level): 12 were lower by 0.2 to 1.3 eV, and 14 higher by 0.2 to 1.0. So the fastest rate at 250 °C moved over a hundredfold on 17 of 75 faces. Both searches share their potentials and their rules for sites, and can miss the same path. These are calculated steps on ideal slabs, and no forecast of whether or where a film grows, even where the methods agree. A rule that we built on such steps called 22 of 50 published cases of selective deposition rightly (44%), where always saying “no selectivity” gets 25."], "members": [{"member": "Mo(CO)₆ [hexacarbonylmolybdenum]", "r²SCAN+rVV10": -5.4, "rev-vdW-DF2": -4.74, "optB88-vdW": -4.5}, {"member": "MoCl₅ [molybdenum pentachloride]", "r²SCAN+rVV10": -7.27, "rev-vdW-DF2": -6.73, "optB88-vdW": -6.72}, {"member": "MoO₂Cl₂ [dichlorodioxomolybdenum]", "r²SCAN+rVV10": -4.96, "rev-vdW-DF2": -4.45, "optB88-vdW": -4.45}], "agreement": {"margin": 0.1, "all methods": {"on_each_member's_sign": {"agree": 3, "disagree": 0}, "on_each_pair's_order": {"agree": 2, "disagree": 0, "too_close_to_tell": 1}}, "rev-vdW-DF2 against r²SCAN+rVV10": {"on_each_member's_sign": {"agree": 3, "disagree": 0}, "on_each_pair's_order": {"agree": 3, "disagree": 0}, "mean_difference": 0.57, "mean_absolute_difference_as_percent_of_the_mean_size": 9.7, "mean_absolute_difference_in_changes_between_members_as_percent_of_their_mean_size": 6.5}, "optB88-vdW against r²SCAN+rVV10": {"on_each_member's_sign": {"agree": 3, "disagree": 0}, "on_each_pair's_order": {"agree": 2, "disagree": 0, "too_close_to_tell": 1}, "mean_difference": 0.653, "mean_absolute_difference_as_percent_of_the_mean_size": 11.1, "mean_absolute_difference_in_changes_between_members_as_percent_of_their_mean_size": 16.9}}}]}